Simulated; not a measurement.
{"formula": "Lu5Ga3O", "space_group": "I4/mcm", "property": "Bader charges", "method": {"name": "r²SCAN, with Bader's analysis of the density", "program": "our DFT code", "known_error": "In our tests on over 100 crystals, our DFT code's and VASP's mean charges of an element differed by 0.01 e in the median, and by about 0.3 e at most, in perchlorates, where our DFT code's match a calculation with all the electrons."}, "notes": ["Sites are numbered by element in the order of the structure's list, and are given only where an element's atoms differ by 0.05 e or more.", "A Bader charge is not an oxidation state: in a salt it's usually smaller, and in an alloy it also counts how the atoms share the space.", "Our own script averages the atoms' charges, and gives any maximum of the density on a bond between two like atoms of a non-metal or metalloid to those atoms.", "Electrons between the atoms, as in an electride, count as an atom's unless the density has a maximum there."], "caution": "The crystal's structure or ground state is in some doubt; see the notes after the results.", "values": {"mean_charges_e": {"Lu": 1.54, "Ga": -2.07, "O": -1.47}, "charges_of_unlike_sites_e": {"Lu1": 1.4, "Lu2": 1.57, "Ga1": -2.31, "Ga2": -1.95}, "mean_basin_volumes_Å3": {"Lu": 16.7, "Ga": 31.5, "O": 13.1}}, "structure": {"cell": {"a": 7.464, "c": 13.728}, "sites": [["Lu", "4c", 0, 0, 0], ["Lu", "16l", 0.1593, 0.6593, 0.1493], ["Ga", "4a", 0, 0, 0.25], ["Ga", "8h", 0.3739, 0.8739, 0], ["O", "4b", 0, 0.5, 0.25]], "relaxed_in": "r²SCAN", "starting_structure": "a guess, made by putting other elements into another crystal's structure, and relaxing or resizing it with learned potentials"}, "ground_state": {"method": "r²SCAN", "program": "our DFT code", "energy_above_hull_meV_per_atom": 0, "magnetic_order": "none"}, "notes_on_the_results": {"notes": ["The remaining notes are on the crystal's structure and ground state.", "The ground state's bands, in r²SCAN, touch or overlap only slightly, and that functional can close a real gap."]}, "run_times": {"this_property": ["Our DFT code, r²SCAN single point with Bader charges (18 atoms, 245 k-points): 21 s on 16 vCPUs (AMD EPYC)."]}}